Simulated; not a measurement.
{"property": "nucleation of a metal on a surface: a small cluster", "metal": "W", "atoms": 2, "substrate": "Si(100)-(2×1), with one H on each dimer atom", "series": ["W clusters on Si(100)-(2×1), with one H on each dimer atom, by the number of atoms", "Clusters of 2 atoms on Si(100)-(2×1), with one H on each dimer atom, by the metal", "Clusters of 2 W atoms, by the substrate"], "slab": "The slab was cut from the bulk crystal, with 7 atomic layers and an H-capped back. The lowest 2 layers and their H are held. Its cell has 80 atoms. This is the flat monohydride, whereas a wafer that was last cleaned in HF is rougher and richer in H.", "method": "Plane-wave PAW DFT, with a dipole correction, a 2×2 k-mesh shifted off Γ and 0.03 eV of Gaussian smearing, from which the energies are extrapolated to none. r²SCAN+rVV10 (cutoff 510 eV) chose the structures. PBEsol (510 eV) and rev-vdW-DF2 (510 eV) relaxed those again wherever they give a value, with no wider search. All are on r²SCAN+rVV10's lattice. HSE06+D3(BJ) (510 eV) gives single points on r²SCAN+rVV10's structures. In the DFT code each final energy had a search for lower electronic states with collinear spins, which doesn't try every magnetic order. There is no spin–orbit, zero-point or thermal term, and no vibrations were calculated. The free atom is in each method's lowest state, which needn't be the real atom's.", "search": "The learned potentials PET-MAD-S v1.6.0 and PET-OMat-S v1.0.0 (with D3) and a third one relaxed 486 random, grown and altered starts, some of them as deep as the lone adatom, and any that split or came within 4.3 Å of its periodic image was dropped. r²SCAN+rVV10 at 450 eV on a 1×1 k-mesh shifted off Γ began to relax 18 of their low structures, and went on with 2, of which 1 had the full settings. A potential also chose some of the relaxations' steps, but every structure here ends on DFT's own forces (at most 0.06 eV/Å, or 0.08 in the other relaxed methods). The lone adatom was relaxed from a structure that another search had found.", "definitions": "On the learned potentials most of this metal's clusters break bonds of this surface, so flat and heaped ones aren't compared. The energies are of the lowest structure that was met by relaxing clusters onto the surface, and include any reaction, so the binding against free atoms is only a lower bound. A positive binding is a gain.", "known_errors": "This method missed our own marks against measurements. In r²SCAN+rVV10, dimers' binding on metals had a median error of 47% (0.09 eV; always guessing the measured median gives 34%), too strong in 6 of 14, with the right sign in 10 of 11 changes over 0.1 eV. Lone atoms' binding, nearly all on metals, had a median error of 26% (0.53 eV; always guessing the measured median gives 15%), too strong in 21 of 26, with the right sign in 48 of 62 changes over 0.1 eV. Whether the flat cluster of six is the lower gave the observed wetting in 50 of 59 pairs, and wrongly said 'wets' in 9 and 'does not wet' in 0, while guessing that metals alone are wetted gets 50. No nitride, silica or passivated face was among these. A search of twice the effort from another seed, on 5 random pairs of this sort, ended over 0.1 eV lower for 3 of 10 structures and as much higher for 1 (by at most 0.6 eV, or 4% of that one's binding against free atoms).", "doubts": ["Some of these results are doubtful; see the notes after them."], "energies_eV": {"binding per atom, against lone adatoms": {"r²SCAN+rVV10": 0.37, "PBEsol": 0.26, "rev-vdW-DF2": 0.56, "HSE06+D3(BJ)": 0.25}, "energy per atom over the bulk metal": {"r²SCAN+rVV10": 3.08, "PBEsol": 2.78, "rev-vdW-DF2": 2.86}, "binding per atom, against free atoms": {"r²SCAN+rVV10": 5.27, "PBEsol": 6.36, "rev-vdW-DF2": 5.87, "HSE06+D3(BJ)": 5.15}}, "agreement_on_the_sign": {"binding per atom, against lone adatoms": "all 4 methods agree"}, "structures_in_r²SCAN+rVV10": {"surface_cell_ang": [[10.87, 0.0], [0.0, 10.87]], "lowest": {"shape": "a line", "distances_between_neighbours_ang": [2.4], "each_atom's_nearest_in_the_slab_ang": ["H 1.71, H 1.82, H 1.88, Si 2.50, Si 2.56, Si 2.61", "H 1.71, H 1.82, H 1.88, Si 2.50, Si 2.56, Si 2.61"], "heights_over_the_clean_slab's_highest_atom_but_H_ang": [1.11, 1.11], "slab_bonds_parted": {"H–Si": 4}, "largest_move_of_a_slab_atom_but_H_ang": 0.21, "bader_charge_e": 1.85, "atoms'_Hirshfeld_moments_muB": [0.0, 0.0], "moment_of_the_cell_muB": 0.0, "highest_filled_and_lowest_empty_level_on_the_mesh_from_the_vacuum_eV": [-5.61, -4.53], "binding_within_the_cluster_lifted_off_and_frozen_eV": 3.22, "binding_of_that_frozen_cluster_to_the_slab_eV": 7.33, "distance_to_its_periodic_image_ang": 9.3, "atoms_from_its_middle_ang": ["W 0.85 -0.85 0.00", "W -0.85 0.85 0.00"], "nearest_slab_atoms_ang": ["H -1.70 0.44 1.43", "H 0.44 -1.70 1.43", "H -0.81 -0.81 -0.76", "H 0.58 0.58 1.19", "Si -3.10 0.50 -1.05", "Si 0.50 -3.10 -1.05", "Si 3.13 -0.34 -1.03", "Si -0.35 3.13 -1.03", "Si -1.31 1.46 -2.49", "Si 1.46 -1.31 -2.49"]}}, "states_in_HSE06+D3(BJ)": {"lowest": {"moment_of_the_cell_muB": 0.0, "highest_filled_and_lowest_empty_level_on_the_mesh_from_the_vacuum_eV": [-5.81, -4.34]}, "clean slab": {"band_edges_from_the_vacuum_on_a_2x2_mesh_through_Gamma_eV": [-5.43, -3.59]}}, "lone_adatom": {"binding_against_the_free_atom_eV": {"r²SCAN+rVV10": 4.9, "PBEsol": 6.1, "rev-vdW-DF2": 5.31, "HSE06+D3(BJ)": 4.9}, "in_r²SCAN+rVV10": {"each_atom's_nearest_in_the_slab_ang": ["Si 2.34, Si 2.34, Si 2.39, Si 2.39"], "heights_over_the_clean_slab's_highest_atom_but_H_ang": [-1.39], "slab_bonds_parted": {"Si–Si": 1}, "largest_move_of_a_slab_atom_but_H_ang": 0.59, "atoms'_Hirshfeld_moments_muB": [0.0], "moment_of_the_cell_muB": 0.0, "highest_filled_and_lowest_empty_level_on_the_mesh_from_the_vacuum_eV": [-4.44, -3.85]}}, "free_atom's_unpaired_electrons": {"r²SCAN+rVV10": 6.0, "PBEsol": 6.0, "rev-vdW-DF2": 6.0, "HSE06+D3(BJ)": 6.0}, "bulk_metal_cohesive_energy_eV": {"r²SCAN+rVV10": 8.35, "PBEsol": 9.14, "rev-vdW-DF2": 8.73}, "clean_slab_in_r²SCAN+rVV10": {"band_edges_from_the_vacuum_on_a_2x2_mesh_through_Gamma_eV": [-5.19, -3.77]}, "notes_on_the_results": {"doubts": ["The lone adatom lies 1.4 Å below the slab's highest atom but H, and so in the surface or a hollow of it.", "In r²SCAN+rVV10 the lone adatom has sunk into the surface, while 2 of the 2 atoms of the cluster that the energies use lie over 1.5 Å higher. So its bindings against lone adatoms include the cost of bringing those up, and don't say how atoms bind when they meet on top of the surface.", "On the learned potentials, bonds of the slab parted under 100% of the clusters of four that were let down on it. Such structures are many, so a lower one may well have been missed, for the lone adatom too."]}, "run_times": ["relaxations with a learned potential, and not DFT, 3 runs (81 to 82 atoms): 7 to 16 s each on one shared H100.", "search for a cluster's structures on the learned potential PET-MAD-S v1.6.0, 2 runs (81 to 82 atoms): 718 to 827 s each on 8 vCPUs (AMD EPYC, Intel Xeon).", "search for a cluster's structures on the learned potential PET-OMat-S v1.0.0, 2 runs (81 to 82 atoms): 366 to 641 s each on 8 vCPUs (AMD EPYC).", "r²SCAN+rVV10 points of a first look at a cluster, in the DFT code, 11 runs (81 to 82 atoms): 127 to 458 s each on 8 vCPUs (AMD EPYC).", "r²SCAN+rVV10 points of a first look at a cluster (first steps chosen on PET-MAD-S v1.6.0, corrected to them), in the DFT code, 5 runs (81 to 82 atoms): 193 to 445 s each on 8 vCPUs (AMD EPYC, Intel Xeon).", "r²SCAN+rVV10 points of a first look at a cluster (first steps chosen on PET-OMat-S v1.0.0, corrected to them), in the DFT code, 4 runs (81 to 82 atoms): 113 to 159 s each on 8 vCPUs (AMD EPYC).", "r²SCAN+rVV10 points that relax a cluster, in the DFT code, 3 runs (81 to 82 atoms): 32 to 48 s each on 8 vCPUs (AMD EPYC).", "r²SCAN+rVV10 points that relax a cluster, with the search for lower states, in the DFT code, 2 runs (81 to 82 atoms): 202 to 229 s each on 16 vCPUs (AMD EPYC).", "search for a cluster's structures at the lone adatom's depth, on the learned potential PET-MAD-S v1.6.0, 3 runs (82 atoms): 88 to 117 s each on 16 vCPUs (AMD EPYC, Intel Xeon).", "search for a cluster's structures at the lone adatom's depth, on the learned potential PET-OMat-S v1.0.0, 3 runs (82 atoms): 57 to 74 s each on 16 vCPUs (Intel Xeon).", "r²SCAN+rVV10 points of a first look at a cluster (first steps chosen on PET-MAD-S v1.6.0, corrected to them), in the DFT code, 4 runs (82 atoms): 20 to 31 s each on one H100.", "r²SCAN+rVV10 points of a first look at a cluster (first steps chosen on PET-OMat-S v1.0.0, corrected to them), in the DFT code, 2 runs (82 atoms): 19 to 22 s each on one H100.", "PBEsol points that relax a cluster, with the search for lower states, in the DFT code, 2 runs (81 to 82 atoms): 89 to 119 s each on 16 vCPUs (AMD EPYC).", "rev-vdW-DF2 points that relax a cluster, with the search for lower states, in the DFT code, 2 runs (81 to 82 atoms): 122 to 125 s each on 16 vCPUs (AMD EPYC).", "HSE06+D3(BJ) single point of a cluster on its slab, with the search for lower states, in the DFT code (82 atoms): 34 s on one H200.", "r²SCAN+rVV10 single points of a cluster lifted off its slab, with the search for lower states, in the DFT code (2 atoms): 136 s on 8 vCPUs (AMD EPYC).", "r²SCAN+rVV10 points that relax a cluster, with the search for lower states, in the DFT code, 2 runs (81 to 82 atoms): 16 to 36 s each on one H100.", "r²SCAN+rVV10 relaxation of a clean slab (80 atoms): 55 s on 16 vCPUs (AMD EPYC).", "test of whether clusters break a slab's bonds, on the learned potential PET-MAD-S v1.6.0 (84 atoms): 205 s on 4 vCPUs (AMD EPYC).", "test of whether clusters break a slab's bonds, on the learned potential PET-OMat-S v1.0.0 (84 atoms): 160 s on 4 vCPUs (AMD EPYC).", "drawing of a cluster's random starts, 5 runs (81 to 83 atoms): 2 s each on 4 vCPUs (AMD EPYC).", "r²SCAN+rVV10 points that relax a cluster (first steps chosen on PET-MAD-S v1.6.0, corrected to them), in the DFT code (81 atoms): 101 s on 8 vCPUs (AMD EPYC).", "PBEsol relaxation of a clean slab, 2 runs (80 atoms): 13 to 35 s each on 16 vCPUs (AMD EPYC).", "rev-vdW-DF2 relaxation of a clean slab, 2 runs (80 atoms): 22 to 52 s each on 16 vCPUs (AMD EPYC).", "HSE06+D3(BJ) single point of a cluster on its slab, with the search for lower states, in the DFT code, 2 runs (81 atoms): 30 to 44 s each on one H100.", "PBEsol points that relax a cluster, with the search for lower states, in the DFT code (81 atoms): 13 s on one H100.", "rev-vdW-DF2 points that relax a cluster, with the search for lower states, in the DFT code (81 atoms): 15 s on one H100.", "r²SCAN+rVV10 single point of a clean slab, with the search for lower states, in the DFT code (80 atoms): 62 s on 16 vCPUs (AMD EPYC).", "r²SCAN+rVV10 states of a free atom in the DFT code (1 atoms): 32 s on 8 vCPUs (AMD EPYC).", "r²SCAN+rVV10 relaxation of a bulk metal in the DFT code (1 atoms): 8 s on 8 vCPUs (AMD EPYC).", "r²SCAN+rVV10 single point of a clean slab, for its band edges, in the DFT code (80 atoms): 10 s on one H200.", "PBEsol single point of a clean slab, with the search for lower states, in the DFT code (80 atoms): 42 s on 16 vCPUs (AMD EPYC).", "PBEsol states of a free atom in the DFT code (1 atoms): 14 s on 8 vCPUs (AMD EPYC).", "PBEsol relaxation of a bulk metal in the DFT code (1 atoms): 8 s on 8 vCPUs (AMD EPYC).", "rev-vdW-DF2 single point of a clean slab, with the search for lower states, in the DFT code (80 atoms): 49 s on 16 vCPUs (AMD EPYC).", "rev-vdW-DF2 states of a free atom in the DFT code (1 atoms): 27 s on 8 vCPUs (AMD EPYC).", "rev-vdW-DF2 relaxation of a bulk metal in the DFT code (1 atoms): 9 s on 8 vCPUs (AMD EPYC).", "HSE06+D3(BJ) single point of a clean slab, with the search for lower states, in the DFT code (80 atoms): 26 s on one H200.", "HSE06+D3(BJ) states of a free atom in the DFT code (1 atoms): 36 s on 8 vCPUs (AMD EPYC).", "HSE06+D3(BJ) single point of a clean slab, for its band edges, in the DFT code (80 atoms): 11 s on one H100."]}